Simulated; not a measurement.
{"material": "Fm-3m BaS(100) on P2₁ Te₂O₅(001)", "family": "junctions of semiconductors and insulators", "design": {"substrate": "Te2O5", "film": "BaS", "fit": 1}, "method": "One abrupt interface between two stoichiometric slabs in vacuum, at 0 K, with the film strained to the substrate. Indices are on the axes of each space group's standard setting. Each crystal was relaxed beforehand in r²SCAN+rVV10 in VASP. The learned potential PET-MAD ranked its faces and endings, and with D3 chose the arrangement, and but for magnetic metals and some other magnets set the film's thinning and inner displacements and each slab's far face, which DFT holds as they are. r²SCAN+rVV10 in our DFT code (PAW, 480 eV, dipole correction) relaxed up to 6 Å on each side of the interface, and the same atoms of each slab alone, for up to three pairs of endings. The values are those of the pair with the highest work of separation less the cost of its two cuts, which is the potential's less what the bare slabs gain in DFT. Band edges are those of the unstrained bulk crystals in HSE06, plus any spin–orbit shift from r²SCAN in VASP, lined up by the atoms' potentials in each slab's middle, and followed to the interface along any field there.", "check_against_measurements": {"summary": "The valence offsets were compared with published measurements on 103 pairs, whatever face was measured, and the conduction offsets on 40, many of them derived from measured gaps. They were 0.91 and 0.93 eV off (root mean square). Half of the valence offsets were within 0.38 eV, but 19 missed by over 1 eV, and the worst by 3.9 eV. Sorted afterwards, those with a face that is said to be made neutral by a partly filled plane, or with a warning of a field, did no better than predicting no change, and those with a gap of over 6 eV were about 1.2 eV off. The work and the dipole are unchecked. About a fifth of the library was added after this comparison: most of its magnets, ordered alloys and semimetals, every crystal of over 24 atoms, and those with Pr, Nd or a noble gas.", "properties": {"valence offset": {"bar": "missed, with a mean error in a change of 0.92 eV, against a bar of 0.35 and 1.76 for predicting no change", "least_change_taken_as_resolved": "0.95 eV"}, "conduction offset": {"bar": "missed, with a mean error in a change of 0.70 eV, against a bar of 0.35 and 1.42 for predicting no change", "least_change_taken_as_resolved": "0.95 eV"}}}, "known_limit": "Our DFT code often warns that a k-mesh, which is shifted off Γ, lacks the crystal's symmetry. For 107 bulk crystals with that warning, the HSE06 gaps were within 0.1 eV of VASP's. Its effect on the slabs is untested.", "warnings": ["Nothing tests how far the two crystals would react in time, or whether this interface could be grown. Other faces, endings or oxygen contents can give very different values."], "caution": "Some of these results are doubtful; see the notes after them.", "substrate": {"formula": "Te2O5", "space_group": "P2_1", "lattice_lengths_A": [5.371, 4.681, 7.903], "face": "(001)", "cells_in_the_ending": 1, "outer_planes_before_relaxing": "O, Te at 0.8 Å, O₂ at 2.1 Å, O₂ at 3.0 Å (the cut goes through a plane of O₂, and leaves it partly filled, with O)", "on_the_relaxed_bare_face": "each element's outermost atom lies at a depth of 0.0 Å for O and 0.8 Å for Te", "hse06_gap_eV": 3.33, "r2scan_rvv10_gap_without_spin_orbit_coupling_eV": 2.56, "spin_orbit_coupling_included": true, "bare_ionisation_energy_eV": 8.28, "bare_electron_affinity_eV": 4.94}, "film": {"formula": "BaS", "space_group": "Fm-3m", "lattice_lengths_A": [6.388, 6.388, 6.388], "face": "(100)", "cells_in_the_ending": 1, "outer_planes_before_relaxing": "BaS, BaS at 3.2 Å", "on_the_relaxed_bare_face": "each element's outermost atom lies at a depth of 0.0 Å for Ba and 0.0 Å for S", "note": "The lattice lengths are the unstrained crystal's, and the bare levels the strained film's.", "hse06_gap_eV": 3.07, "r2scan_rvv10_gap_without_spin_orbit_coupling_eV": 2.5, "spin_orbit_coupling_included": true, "bare_ionisation_energy_eV": 4.91, "bare_electron_affinity_eV": 1.85}, "fit": "5 cells of BaS(100) on 4 of Te₂O₅(001), with [011] along [010], in 100.6 Å² and 228 atoms; the film is strained by +3.6% and −4.9% in the plane and +0.4% along its normal", "values": {"valence_offset_eV": 2.04, "conduction_offset_eV": 1.77, "work_of_separation_J_per_m2": 0.71, "shortest_distance_across_A": 2.53, "interface_dipole_eV": -1.33, "alignment": "staggered (type II), with the lower conduction edge in Te₂O₅ and the higher valence edge in BaS"}, "standard_errors": {}, "definitions": {"valence_offset_eV": "The film's valence edge less the substrate's.", "conduction_offset_eV": "The film's conduction edge less the substrate's.", "work_of_separation_J_per_m2": "The energy to part the interface into two relaxed slabs, with the film still strained.", "shortest_distance_across_A": "The shortest distance between an atom of the substrate and one of the film.", "interface_dipole_eV": "How far joining raises the film's levels against the substrate's, from where a common vacuum level puts them."}, "search": ["the learned potential PET-MAD, with D3's dispersion, relaxed 32 placings, and has a work of separation of 0.88 J/m² for this one", "Te₂O₅ ends, before relaxing and in one cell of its face, in O, Te at 0.8 Å, O₂ at 2.1 Å, O₂ at 3.0 Å (the cut goes through a plane of O₂, and leaves it partly filled, with O)", "BaS ends, before relaxing and in one cell of its face, in BaS, BaS at 3.2 Å"], "other_endings": [], "bonding": "shortest distance across 2.53 Å (Ba–O, the film's atom first); contacts within 1.17 times their covalent radii and 0.7 Å of both atoms' shortest: Ba–O 5.0 per nm² at 2.53–3.18 Å", "structure": {"cell_A": [[4.681, 0.0, 0.0], [0.0, 21.482, 0.0], [0.0, 0.0, 56.0]], "symbols": "O Te O O O O Te Te O O O O Te O O Te O O O O Te Te O O O O Te O O Te O O O O Te Te O O O O Te O O Te O O O O Te Te O O O O Te O O Te O O O O Te Te O O O O Te O O Te O O O O Te Te O O O O Te O O Te O O O O Te Te O O O O Te O O Te O O O O Te Te O O O O Te O O Te O O O O Te Te O O O O Te O O Te O O O O Te Te O O O O Te O O Te O O O O Te Te O O O O Te O O Te O O O O Te Te O O O O Te O Ba S Ba S Ba S Ba S Ba S Ba S Ba S Ba S Ba S Ba S Ba S Ba S Ba S Ba S Ba S Ba S Ba S Ba S Ba S Ba S Ba S Ba S Ba S Ba S Ba S Ba S Ba S Ba S Ba S Ba S", "substrate_atoms": 168, "positions_from_the_learned_potential_A": [[1.76, 0.84, 7.4], [0.27, 1.3, 8.29], [0.95, 2.68, 9.52], [0.42, 5.3, 9.67], [3.0, 1.24, 10.49], [3.07, 3.91, 10.52], [1.83, 2.62, 11.2], [4.15, 5.28, 11.35], [0.73, 3.98, 12.02], [0.68, 1.3, 12.04], [2.79, 2.54, 12.86], [3.33, 5.24, 13.04], [2.35, 1.25, 14.22], [3.99, 1.57, 15.06], [1.65, 2.97, 15.15], [0.01, 3.29, 15.99], [0.98, 4.67, 17.17], [0.44, 2.01, 17.35], [3.06, 3.3, 18.15], [3.05, 0.62, 18.19], [1.84, 4.66, 18.82], [4.18, 1.94, 19.02], [0.71, 0.62, 19.65], [0.72, 3.31, 19.68], [2.78, 4.59, 20.49], [3.33, 1.94, 20.67], [2.35, 3.32, 21.85], [3.99, 3.63, 22.68], [1.65, 5.04, 22.78], [0.01, 5.35, 23.62], [0.94, 1.37, 24.85], [0.45, 4.07, 25.0], [3.01, 5.33, 25.83], [3.05, 2.64, 25.84], [1.79, 1.34, 26.51], [4.16, 3.99, 26.64], [0.7, 2.7, 27.35], [0.66, 21.48, 27.39], [2.76, 1.31, 28.18], [3.22, 3.92, 28.31], [2.58, 21.41, 29.53], [4.18, 0.4, 30.27], [1.76, 6.21, 7.4], [0.27, 6.67, 8.29], [0.95, 8.05, 9.52], [0.42, 10.67, 9.67], [3.0, 6.61, 10.49], [3.07, 9.28, 10.52], [1.83, 7.99, 11.2], [4.15, 10.65, 11.35], [0.73, 9.35, 12.02], [0.68, 6.67, 12.04], [2.79, 7.91, 12.86], [3.33, 10.61, 13.04], [2.35, 6.62, 14.22], [3.99, 6.94, 15.06], [1.65, 8.34, 15.15], [0.01, 8.66, 15.99], [0.98, 10.04, 17.17], [0.44, 7.38, 17.35], [3.06, 8.67, 18.15], [3.05, 5.99, 18.19], [1.84, 10.03, 18.82], [4.18, 7.31, 19.02], [0.71, 5.99, 19.65], [0.72, 8.68, 19.68], [2.78, 9.96, 20.49], [3.33, 7.31, 20.67], [2.35, 8.69, 21.85], [3.99, 9.0, 22.68], [1.65, 10.41, 22.78], [0.01, 10.72, 23.62], [0.94, 6.75, 24.86], [0.44, 9.45, 25.01], [3.0, 10.69, 25.89], [3.05, 8.01, 25.88], [1.79, 6.7, 26.52], [4.17, 9.36, 26.68], [0.72, 8.07, 27.37], [0.65, 5.37, 27.39], [2.76, 6.69, 28.21], [3.3, 9.31, 28.4], [2.61, 5.29, 29.52], [4.22, 5.67, 30.28], [1.76, 11.58, 7.4], [0.27, 12.04, 8.29], [0.95, 13.42, 9.52], [0.42, 16.04, 9.67], [3.0, 11.98, 10.49], [3.07, 14.65, 10.52], [1.83, 13.36, 11.2], [4.15, 16.02, 11.35], [0.73, 14.72, 12.02], [0.68, 12.04, 12.04], [2.79, 13.28, 12.86], [3.33, 15.98, 13.04], [2.35, 11.99, 14.22], [3.99, 12.31, 15.06], [1.65, 13.71, 15.15], [0.01, 14.03, 15.99], [0.98, 15.41, 17.17], [0.44, 12.75, 17.35], [3.06, 14.04, 18.15], [3.05, 11.36, 18.19], [1.84, 15.4, 18.82], [4.18, 12.69, 19.02], [0.71, 11.36, 19.65], [0.72, 14.05, 19.68], [2.78, 15.33, 20.49], [3.33, 12.68, 20.67], [2.35, 14.06, 21.85], [3.99, 14.37, 22.68], [1.65, 15.78, 22.78], [0.01, 16.1, 23.62], [0.95, 12.1, 24.88], [0.44, 14.81, 25.01], [2.99, 16.05, 25.87], [3.07, 13.36, 25.9], [1.79, 12.07, 26.55], [4.17, 14.74, 26.68], [0.72, 13.45, 27.38], [0.66, 10.74, 27.43], [2.75, 12.07, 28.27], [3.3, 14.66, 28.39], [2.61, 10.69, 29.6], [4.21, 11.12, 30.4], [1.76, 16.95, 7.4], [0.27, 17.41, 8.29], [0.95, 18.79, 9.52], [0.42, 21.41, 9.67], [3.0, 17.35, 10.49], [3.07, 20.02, 10.52], [1.83, 18.74, 11.2], [4.15, 21.4, 11.35], [0.73, 20.1, 12.02], [0.68, 17.41, 12.04], [2.79, 18.65, 12.86], [3.33, 21.35, 13.04], [2.35, 17.36, 14.22], [3.99, 17.68, 15.06], [1.65, 19.08, 15.15], [0.01, 19.4, 15.99], [0.98, 20.78, 17.17], [0.44, 18.12, 17.35], [3.06, 19.41, 18.15], [3.05, 16.73, 18.19], [1.84, 20.77, 18.82], [4.18, 18.06, 19.02], [0.71, 16.73, 19.65], [0.72, 19.42, 19.68], [2.78, 20.7, 20.49], [3.33, 18.05, 20.67], [2.35, 19.43, 21.85], [3.99, 19.75, 22.68], [1.65, 21.15, 22.78], [0.01, 21.47, 23.62], [0.94, 17.47, 24.87], [0.45, 20.18, 25.0], [3.0, 21.43, 25.84], [3.06, 18.74, 25.87], [1.8, 17.45, 26.54], [4.17, 20.11, 26.66], [0.71, 18.82, 27.37], [0.66, 16.11, 27.41], [2.76, 17.43, 28.23], [3.26, 20.02, 28.35], [2.56, 16.03, 29.56], [4.16, 16.45, 30.35], [2.16, 15.83, 48.6], [4.5, 17.98, 48.59], [4.51, 17.98, 45.46], [2.16, 15.84, 45.47], [2.16, 15.83, 42.25], [4.5, 17.98, 42.25], [4.5, 17.98, 39.04], [2.16, 15.83, 39.04], [2.15, 15.78, 35.73], [4.5, 17.96, 35.84], [4.49, 17.95, 32.47], [2.06, 15.72, 32.65], [2.16, 11.54, 48.6], [4.5, 13.69, 48.59], [4.51, 13.69, 45.46], [2.16, 11.54, 45.47], [2.16, 11.54, 42.25], [4.5, 13.68, 42.25], [4.5, 13.68, 39.04], [2.16, 11.54, 39.04], [2.15, 11.57, 35.76], [4.49, 13.68, 35.84], [4.43, 13.59, 32.21], [2.07, 11.57, 32.7], [2.16, 7.24, 48.6], [4.5, 9.39, 48.59], [4.51, 9.39, 45.46], [2.16, 7.25, 45.47], [2.16, 7.24, 42.25], [4.5, 9.39, 42.25], [4.5, 9.39, 39.04], [2.16, 7.24, 39.04], [2.18, 7.28, 35.8], [4.5, 9.41, 35.87], [4.52, 9.39, 32.55], [2.18, 7.31, 32.69], [2.16, 2.94, 48.6], [4.5, 5.09, 48.59], [4.51, 5.1, 45.46], [2.16, 2.95, 45.47], [2.16, 2.94, 42.25], [4.5, 5.09, 42.25], [4.5, 5.09, 39.04], [2.16, 2.94, 39.04], [2.19, 2.95, 35.83], [4.52, 5.11, 35.95], [4.6, 5.13, 32.73], [2.24, 2.99, 32.72], [2.16, 20.13, 48.6], [4.5, 0.8, 48.59], [4.51, 0.8, 45.46], [2.16, 20.13, 45.47], [2.16, 20.13, 42.25], [4.5, 0.79, 42.25], [4.5, 0.79, 39.04], [2.16, 20.13, 39.04], [2.17, 20.09, 35.77], [4.52, 0.79, 35.93], [4.59, 0.85, 32.7], [2.18, 20.1, 32.64]], "relaxed_positions_A": [[1.76, 0.84, 7.4], [0.27, 1.3, 8.29], [0.95, 2.68, 9.52], [0.42, 5.3, 9.67], [3.0, 1.24, 10.49], [3.07, 3.91, 10.52], [1.83, 2.62, 11.2], [4.15, 5.28, 11.35], [0.73, 3.98, 12.02], [0.68, 1.3, 12.04], [2.79, 2.54, 12.86], [3.33, 5.24, 13.04], [2.35, 1.25, 14.22], [3.99, 1.57, 15.06], [1.65, 2.97, 15.15], [0.01, 3.29, 15.99], [0.98, 4.67, 17.17], [0.44, 2.01, 17.35], [3.06, 3.3, 18.15], [3.05, 0.62, 18.19], [1.84, 4.66, 18.82], [4.18, 1.94, 19.02], [0.71, 0.62, 19.65], [0.72, 3.31, 19.68], [2.78, 4.59, 20.49], [3.33, 1.94, 20.67], [2.35, 3.32, 21.85], [3.99, 3.63, 22.68], [1.65, 5.04, 22.78], [0.01, 5.35, 23.62], [0.94, 1.35, 24.83], [0.41, 4.06, 24.98], [3.02, 5.36, 25.82], [2.98, 2.68, 25.82], [1.78, 1.34, 26.51], [4.13, 3.99, 26.63], [0.63, 2.66, 27.31], [0.66, 21.45, 27.34], [2.72, 1.33, 28.15], [3.19, 3.96, 28.27], [2.61, 21.43, 29.54], [4.24, 0.43, 30.16], [1.76, 6.21, 7.4], [0.27, 6.67, 8.29], [0.95, 8.05, 9.52], [0.42, 10.67, 9.67], [3.0, 6.61, 10.49], [3.07, 9.28, 10.52], [1.83, 7.99, 11.2], [4.15, 10.65, 11.35], [0.73, 9.35, 12.02], [0.68, 6.67, 12.04], [2.79, 7.91, 12.86], [3.33, 10.61, 13.04], [2.35, 6.62, 14.22], [3.99, 6.94, 15.06], [1.65, 8.34, 15.15], [0.01, 8.66, 15.99], [0.98, 10.04, 17.17], [0.44, 7.38, 17.35], [3.06, 8.67, 18.15], [3.05, 5.99, 18.19], [1.84, 10.03, 18.82], [4.18, 7.31, 19.02], [0.71, 5.99, 19.65], [0.72, 8.68, 19.68], [2.78, 9.96, 20.49], [3.33, 7.31, 20.67], [2.35, 8.69, 21.85], [3.99, 9.0, 22.68], [1.65, 10.41, 22.78], [0.01, 10.72, 23.62], [0.94, 6.72, 24.84], [0.39, 9.43, 24.99], [3.03, 10.74, 25.86], [2.98, 8.05, 25.85], [1.78, 6.7, 26.52], [4.14, 9.36, 26.66], [0.65, 8.03, 27.32], [0.66, 5.34, 27.34], [2.71, 6.7, 28.19], [3.25, 9.34, 28.32], [2.65, 5.33, 29.55], [4.31, 5.68, 30.17], [1.76, 11.58, 7.4], [0.27, 12.04, 8.29], [0.95, 13.42, 9.52], [0.42, 16.04, 9.67], [3.0, 11.98, 10.49], [3.07, 14.65, 10.52], [1.83, 13.36, 11.2], [4.15, 16.02, 11.35], [0.73, 14.72, 12.02], [0.68, 12.04, 12.04], [2.79, 13.28, 12.86], [3.33, 15.98, 13.04], [2.35, 11.99, 14.22], [3.99, 12.31, 15.06], [1.65, 13.71, 15.15], [0.01, 14.03, 15.99], [0.98, 15.41, 17.17], [0.44, 12.75, 17.35], [3.06, 14.04, 18.15], [3.05, 11.36, 18.19], [1.84, 15.4, 18.82], [4.18, 12.69, 19.02], [0.71, 11.36, 19.65], [0.72, 14.05, 19.68], [2.78, 15.33, 20.49], [3.33, 12.68, 20.67], [2.35, 14.06, 21.85], [3.99, 14.37, 22.68], [1.65, 15.78, 22.78], [0.01, 16.1, 23.62], [0.95, 12.08, 24.87], [0.4, 14.8, 24.98], [3.02, 16.09, 25.85], [2.99, 13.41, 25.89], [1.78, 12.06, 26.55], [4.15, 14.74, 26.66], [0.65, 13.41, 27.34], [0.67, 10.71, 27.37], [2.68, 12.09, 28.27], [3.28, 14.69, 28.35], [2.63, 10.7, 29.62], [4.29, 11.08, 30.28], [1.76, 16.95, 7.4], [0.27, 17.41, 8.29], [0.95, 18.79, 9.52], [0.42, 21.41, 9.67], [3.0, 17.35, 10.49], [3.07, 20.02, 10.52], [1.83, 18.74, 11.2], [4.15, 21.4, 11.35], [0.73, 20.1, 12.02], [0.68, 17.41, 12.04], [2.79, 18.65, 12.86], [3.33, 21.35, 13.04], [2.35, 17.36, 14.22], [3.99, 17.68, 15.06], [1.65, 19.08, 15.15], [0.01, 19.4, 15.99], [0.98, 20.78, 17.17], [0.44, 18.12, 17.35], [3.06, 19.41, 18.15], [3.05, 16.73, 18.19], [1.84, 20.77, 18.82], [4.18, 18.06, 19.02], [0.71, 16.73, 19.65], [0.72, 19.42, 19.68], [2.78, 20.7, 20.49], [3.33, 18.05, 20.67], [2.35, 19.43, 21.85], [3.99, 19.75, 22.68], [1.65, 21.15, 22.78], [0.01, 21.47, 23.62], [0.95, 17.45, 24.84], [0.41, 20.17, 24.97], [3.01, 21.46, 25.81], [2.99, 18.79, 25.84], [1.78, 17.45, 26.52], [4.14, 20.11, 26.64], [0.63, 18.78, 27.31], [0.67, 16.08, 27.35], [2.71, 17.46, 28.19], [3.23, 20.06, 28.3], [2.6, 16.07, 29.57], [4.23, 16.53, 30.23], [2.22, 15.83, 48.45], [4.56, 17.98, 48.44], [4.56, 17.98, 45.31], [2.21, 15.83, 45.31], [2.21, 15.82, 42.1], [4.55, 17.97, 42.1], [4.55, 17.97, 38.89], [2.21, 15.82, 38.89], [2.2, 15.79, 35.65], [4.55, 17.96, 35.65], [4.55, 17.97, 32.42], [2.14, 15.73, 32.5], [2.22, 11.53, 48.45], [4.56, 13.68, 48.44], [4.56, 13.68, 45.31], [2.21, 11.53, 45.31], [2.21, 11.53, 42.1], [4.55, 13.68, 42.1], [4.55, 13.68, 38.89], [2.21, 11.53, 38.89], [2.2, 11.55, 35.66], [4.53, 13.66, 35.59], [4.5, 13.58, 32.23], [2.14, 11.55, 32.51], [2.22, 7.23, 48.45], [4.56, 9.38, 48.44], [4.56, 9.38, 45.31], [2.21, 7.24, 45.31], [2.21, 7.23, 42.1], [4.55, 9.38, 42.1], [4.55, 9.38, 38.89], [2.21, 7.23, 38.89], [2.23, 7.26, 35.7], [4.55, 9.39, 35.66], [4.6, 9.35, 32.46], [2.25, 7.27, 32.49], [2.22, 2.94, 48.45], [4.56, 5.09, 48.44], [4.56, 5.09, 45.31], [2.21, 2.94, 45.31], [2.21, 2.93, 42.1], [4.55, 5.08, 42.1], [4.55, 5.08, 38.89], [2.21, 2.93, 38.89], [2.24, 2.94, 35.74], [4.57, 5.1, 35.78], [4.68, 5.1, 32.65], [2.31, 3.0, 32.53], [2.22, 20.12, 48.45], [4.56, 0.79, 48.44], [4.56, 0.79, 45.31], [2.21, 20.13, 45.31], [2.21, 20.12, 42.1], [4.55, 0.79, 42.1], [4.55, 0.79, 38.89], [2.21, 20.12, 38.89], [2.22, 20.1, 35.67], [4.56, 0.78, 35.76], [4.66, 0.88, 32.61], [2.26, 20.11, 32.41]], "largest_force_eV_per_A": 0.042}, "notes_on_the_results": {"warnings": ["Te₂O₅'s bare levels, and so the dipole, are those of its partly filled plane, and may be far from a real surface's. So may the line-up, where the crystals hardly bond."]}, "run_times": ["structure search with the learned potential PET-MAD and D3 (228 atoms): 597 s on 16 vCPUs (AMD EPYC).", "r²SCAN+rVV10 potentials and edges of a bulk crystal in our DFT code, 2 runs (2 to 14 atoms): 5 to 13 s each on 16 vCPUs (AMD EPYC).", "HSE06 band edges of a bulk crystal in our DFT code, 2 runs (2 to 14 atoms): 8 to 17 s each on 16 vCPUs (AMD EPYC).", "r²SCAN+rVV10 relaxation of a slab in our DFT code, 3 runs (60 to 228 atoms): 81 to 1,125 s each on 16 vCPUs (AMD EPYC, Intel Xeon).", "r²SCAN+rVV10 single point of a slab in our DFT code (228 atoms): 362 s on 60 vCPUs (Intel Xeon).", "r²SCAN+rVV10 single point of a slab in our DFT code, 2 runs (60 to 168 atoms): 44 to 453 s each on 16 vCPUs (AMD EPYC, Intel Xeon)."]}